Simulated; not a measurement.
{"material": "R-3 ZnPtF₆(11-20) on R3c LiNbO₃(11-20)", "family": "junctions of semiconductors and insulators", "design": {"substrate": "LiNbO3", "film": "ZnPtF6", "fit": 1}, "method": "One abrupt interface between two stoichiometric slabs in vacuum, at 0 K, with the film strained to the substrate. Indices are on the axes of each space group's standard setting. Each crystal was relaxed beforehand in r²SCAN+rVV10 in VASP. The learned potential PET-MAD ranked its faces and endings, and with D3 chose the arrangement, and but for magnetic metals and some other magnets set the film's thinning and inner displacements and each slab's far face, which DFT holds as they are. r²SCAN+rVV10 in our DFT code (PAW, 480 eV, dipole correction) relaxed up to 6 Å on each side of the interface, and the same atoms of each slab alone, for up to three pairs of endings. The values are those of the pair with the highest work of separation less the cost of its two cuts, which is the potential's less what the bare slabs gain in DFT. Band edges are those of the unstrained bulk crystals in HSE06, plus any spin–orbit shift from r²SCAN in VASP, lined up by the atoms' potentials in each slab's middle, and followed to the interface along any field there.", "check_against_measurements": {"summary": "The valence offsets were compared with published measurements on 103 pairs, whatever face was measured, and the conduction offsets on 40, many of them derived from measured gaps. They were 0.91 and 0.93 eV off (root mean square). Half of the valence offsets were within 0.38 eV, but 19 missed by over 1 eV, and the worst by 3.9 eV. Sorted afterwards, those with a face that is said to be made neutral by a partly filled plane, or with a warning of a field, did no better than predicting no change, and those with a gap of over 6 eV were about 1.2 eV off. The work and the dipole are unchecked. About a fifth of the library was added after this comparison: most of its magnets, ordered alloys and semimetals, every crystal of over 24 atoms, and those with Pr, Nd or a noble gas.", "properties": {"valence offset": {"bar": "missed, with a mean error in a change of 0.92 eV, against a bar of 0.35 and 1.76 for predicting no change", "least_change_taken_as_resolved": "0.95 eV"}, "conduction offset": {"bar": "missed, with a mean error in a change of 0.70 eV, against a bar of 0.35 and 1.42 for predicting no change", "least_change_taken_as_resolved": "0.95 eV"}}}, "known_limit": "Our DFT code often warns that a k-mesh, which is shifted off Γ, lacks the crystal's symmetry. For 107 bulk crystals with that warning, the HSE06 gaps were within 0.1 eV of VASP's. Its effect on the slabs is untested.", "warnings": ["Nothing tests how far the two crystals would react in time, or whether this interface could be grown. Other faces, endings or oxygen contents can give very different values."], "caution": "Some of these results are doubtful; see the notes after them.", "substrate": {"formula": "LiNbO3", "space_group": "R3c", "lattice_lengths_A": [5.112, 5.112, 13.817], "face": "(11-20)", "cells_in_the_ending": 1, "outer_planes_before_relaxing": "O, O at 0.7 Å, O at 1.0 Å, Li₂Nb₂ at 1.7 Å (the cut goes through a plane of O₃, and leaves it partly filled, with O)", "on_the_relaxed_bare_face": "each element's outermost atom lies at a depth of 0.0 Å for O, 1.3 Å for Nb and 1.6 Å for Li", "hse06_gap_eV": 5.04, "r2scan_rvv10_gap_without_spin_orbit_coupling_eV": 4.02, "spin_orbit_coupling_included": true, "bare_ionisation_energy_eV": 9.15, "bare_electron_affinity_eV": 4.12}, "film": {"formula": "ZnPtF6", "space_group": "R-3", "lattice_lengths_A": [4.885, 4.885, 13.763], "face": "(11-20)", "cells_in_the_ending": 1, "outer_planes_before_relaxing": "F, F₂ at 0.8 Å, ZnPt at 1.6 Å, F₃ at 2.4 Å (the cut goes through a plane of F₃, and leaves it partly filled, with F)", "on_the_relaxed_bare_face": "each element's outermost atom lies at a depth of 0.0 Å for F, 1.6 Å for Pt and 1.9 Å for Zn", "note": "The lattice lengths are the unstrained crystal's, and the bare levels the strained film's.", "hse06_gap_eV": 4.27, "r2scan_rvv10_gap_without_spin_orbit_coupling_eV": 2.73, "spin_orbit_coupling_included": true, "bare_ionisation_energy_eV": 10.24, "bare_electron_affinity_eV": 5.97}, "fit": "1 cell of ZnPtF₆(11-20) on 1 of LiNbO₃(11-20), with [1-10-1] along [1-10-1], in 40.8 Å² and 144 atoms; the film is strained by +4.7% and +0.4% in the plane and −1.8% along its normal", "values": {"valence_offset_eV": -0.92, "conduction_offset_eV": -1.69, "work_of_separation_J_per_m2": 1.02, "shortest_distance_across_A": 1.81, "interface_dipole_eV": 0.17, "alignment": "staggered (type II), with the lower conduction edge in ZnPtF₆ and the higher valence edge in LiNbO₃"}, "standard_errors": {"work_of_separation_J_per_m2": 0.06, "valence_offset_eV": 0.03, "conduction_offset_eV": 0.03, "interface_dipole_eV": 0.47, "shortest_distance_across_A": 0.02}, "definitions": {"valence_offset_eV": "The film's valence edge less the substrate's.", "conduction_offset_eV": "The film's conduction edge less the substrate's.", "work_of_separation_J_per_m2": "The energy to part the interface into two relaxed slabs, with the film still strained.", "shortest_distance_across_A": "The shortest distance between an atom of the substrate and one of the film.", "interface_dipole_eV": "How far joining raises the film's levels against the substrate's, from where a common vacuum level puts them.", "standard_errors": "Rough allowances for tied endings, a field in a slab, charge in r²SCAN's bands or a semimetal's gap on the k-mesh. They aren't statistical, and leave out the method's own error."}, "search": ["the learned potential PET-MAD, with D3's dispersion, relaxed 32 placings of 2 pairs of endings, and has a work of separation of 1.11 J/m² for this one", "LiNbO₃ ends, before relaxing and in one cell of its face, in O, O at 0.7 Å, O at 1.0 Å, Li₂Nb₂ at 1.7 Å (the cut goes through a plane of O₃, and leaves it partly filled, with O)", "ZnPtF₆ ends, before relaxing and in one cell of its face, in F, F₂ at 0.8 Å, ZnPt at 1.6 Å, F₃ at 2.4 Å (the cut goes through a plane of F₃, and leaves it partly filled, with F)"], "other_endings": ["in the same DFT with LiNbO₃ ending in O₂, O at 0.3 Å, Li₂Nb₂ at 1.0 Å, O₂ at 1.8 Å, which ranks 0.02 J/m² behind: valence offset −0.86 eV, conduction offset −1.63 eV, dipole +1.10 eV and work of separation 1.15 J/m², with a bare ionisation energy of 8.28 eV for LiNbO₃ and Zn–O nearest across (its joined cell's furthest atom, of Li, moved 1.57 Å; less sure, for states deep in a bare slab's gap and a rearranged joined cell)", "another pair of endings ties with the first, in this ranking or in the potential's alone, so its values could have come first"], "bonding": "shortest distance across 1.81 Å (Zn–O, the film's atom first); contacts within 1.17 times their covalent radii and 0.7 Å of both atoms' shortest: Zn–O 2.5 per nm² at 1.81 Å, F–Li 4.9 per nm² at 1.92 Å, F–Nb 2.5 per nm² at 2.35 Å", "structure": {"cell_A": [[5.47, 0.0, 0.0], [0.692, 7.455, 0.0], [0.0, 0.0, 56.0]], "symbols": "O O O Li Li Nb Nb O O O O O O Li Li Nb Nb O O O O O O Li Li Nb Nb O O O O O O Li Li Nb Nb O O O O O O Li Li Nb Nb O O O O O O Li Li Nb Nb O O O O O O Li Li Nb Nb O O O O O O Li Li Nb Nb O O O F F F Zn Pt F F F F F F Zn Pt F F F F F F Zn Pt F F F F F F Zn Pt F F F F F F Zn Pt F F F F F F Zn Pt F F F F F F Zn Pt F F F F F F Zn Pt F F F", "substrate_atoms": 80, "positions_from_the_learned_potential_A": [[4.63, 2.17, 7.25], [4.81, 6.32, 7.91], [1.18, 4.06, 8.13], [2.99, 3.81, 8.99], [3.47, 7.31, 8.87], [0.3, 2.28, 8.54], [0.8, 5.88, 8.78], [0.87, 0.36, 8.74], [2.83, 5.6, 9.72], [4.56, 2.82, 9.86], [1.86, 2.66, 10.31], [5.57, 5.58, 10.48], [3.44, 0.35, 10.7], [6.06, 7.44, 11.54], [0.36, 3.65, 11.33], [3.61, 5.85, 11.39], [3.25, 2.11, 11.38], [3.69, 4.09, 12.03], [5.2, 1.8, 12.29], [2.16, 6.52, 12.37], [4.91, 6.5, 12.95], [2.45, 1.79, 13.04], [0.98, 4.07, 13.28], [3.08, 3.73, 13.94], [2.74, 0.0, 13.94], [0.55, 2.1, 13.94], [0.89, 5.83, 13.94], [0.64, 0.35, 14.61], [2.79, 5.52, 14.85], [4.56, 2.76, 14.93], [1.82, 2.76, 15.51], [5.53, 5.52, 15.6], [3.37, 0.35, 15.84], [0.0, 0.0, 16.5], [0.35, 3.73, 16.5], [3.63, 5.83, 16.5], [3.28, 2.1, 16.5], [3.72, 4.07, 17.16], [5.18, 1.79, 17.4], [2.17, 6.49, 17.49], [4.91, 6.49, 18.07], [2.44, 1.79, 18.15], [0.98, 4.07, 18.39], [3.08, 3.73, 19.06], [2.74, 0.0, 19.06], [0.55, 2.1, 19.06], [0.89, 5.83, 19.06], [0.64, 0.35, 19.72], [2.79, 5.52, 19.96], [4.56, 2.76, 20.05], [1.82, 2.76, 20.62], [5.53, 5.52, 20.71], [3.37, 0.35, 20.95], [0.0, 0.0, 21.61], [0.35, 3.73, 21.61], [3.63, 5.83, 21.61], [3.28, 2.1, 21.61], [3.72, 4.07, 22.28], [5.18, 1.81, 22.52], [2.16, 6.48, 22.54], [4.9, 6.49, 23.14], [2.44, 1.81, 23.26], [1.0, 4.03, 23.58], [3.09, 3.8, 24.09], [2.74, 0.04, 24.13], [0.5, 2.13, 24.2], [0.87, 5.84, 24.19], [0.66, 0.34, 24.76], [2.8, 5.6, 24.96], [4.42, 2.63, 25.11], [1.6, 2.54, 26.0], [5.53, 5.64, 25.79], [3.54, 0.36, 26.27], [0.7, 7.36, 26.57], [1.23, 5.37, 28.87], [3.52, 5.95, 26.66], [3.23, 2.27, 26.76], [3.72, 4.13, 27.13], [2.06, 6.46, 27.58], [3.25, 1.81, 28.53], [2.07, 2.3, 48.75], [4.96, 2.33, 48.02], [1.64, 7.41, 47.73], [1.33, 5.72, 46.81], [1.11, 1.86, 47.19], [1.3, 3.78, 46.67], [2.81, 1.33, 46.29], [4.98, 6.15, 46.34], [5.58, 1.37, 45.54], [2.43, 6.21, 45.33], [3.91, 3.84, 45.39], [3.84, 1.88, 44.71], [4.16, 5.62, 44.63], [4.4, 7.42, 43.92], [5.9, 5.07, 43.96], [2.11, 2.46, 43.83], [3.24, 5.06, 43.02], [4.88, 2.44, 43.07], [0.92, 0.07, 42.98], [1.45, 5.61, 42.26], [1.1, 1.88, 42.26], [1.3, 3.69, 41.53], [2.8, 1.32, 41.48], [5.18, 6.19, 41.44], [5.58, 1.31, 40.68], [2.48, 6.18, 40.64], [4.0, 3.8, 40.6], [3.84, 1.89, 39.86], [4.18, 5.61, 39.86], [4.38, 7.42, 39.13], [5.88, 5.04, 39.09], [2.09, 2.47, 39.04], [3.19, 5.04, 38.28], [4.87, 2.45, 38.25], [0.92, 0.08, 38.2], [1.45, 5.61, 37.47], [1.1, 1.88, 37.47], [1.3, 3.69, 36.73], [2.8, 1.32, 36.69], [5.18, 6.19, 36.64], [5.58, 1.31, 35.89], [2.48, 6.18, 35.85], [4.0, 3.8, 35.8], [3.84, 1.89, 35.07], [4.18, 5.61, 35.07], [4.35, 7.42, 34.32], [5.84, 5.09, 34.16], [2.08, 2.37, 34.16], [3.18, 5.03, 33.51], [4.87, 2.39, 33.45], [0.82, 0.04, 33.24], [1.52, 5.61, 32.59], [1.06, 1.87, 32.59], [1.3, 3.7, 31.92], [2.73, 1.33, 31.72], [5.79, 5.97, 30.95], [5.51, 1.39, 30.97], [2.9, 6.26, 31.12], [4.0, 3.71, 31.48], [3.79, 2.09, 30.26], [4.19, 5.12, 30.19], [4.58, 6.36, 28.68], [5.44, 3.94, 29.3], [2.61, 4.28, 29.5]], "relaxed_positions_A": [[4.63, 2.17, 7.25], [4.81, 6.32, 7.91], [1.18, 4.06, 8.13], [2.99, 3.81, 8.99], [3.47, 7.31, 8.87], [0.3, 2.28, 8.54], [0.8, 5.88, 8.78], [0.87, 0.36, 8.74], [2.83, 5.6, 9.72], [4.56, 2.82, 9.86], [1.86, 2.66, 10.31], [5.57, 5.58, 10.48], [3.44, 0.35, 10.7], [6.06, 7.44, 11.54], [0.36, 3.65, 11.33], [3.61, 5.85, 11.39], [3.25, 2.11, 11.38], [3.69, 4.09, 12.03], [5.2, 1.8, 12.29], [2.16, 6.52, 12.37], [4.91, 6.5, 12.95], [2.45, 1.79, 13.04], [0.98, 4.07, 13.28], [3.08, 3.73, 13.94], [2.74, 0.0, 13.94], [0.55, 2.1, 13.94], [0.89, 5.83, 13.94], [0.64, 0.35, 14.61], [2.79, 5.52, 14.85], [4.56, 2.76, 14.93], [1.82, 2.76, 15.51], [5.53, 5.52, 15.6], [3.37, 0.35, 15.84], [0.0, 0.0, 16.5], [0.35, 3.73, 16.5], [3.63, 5.83, 16.5], [3.28, 2.1, 16.5], [3.72, 4.07, 17.16], [5.18, 1.79, 17.4], [2.17, 6.49, 17.49], [4.91, 6.49, 18.07], [2.44, 1.79, 18.15], [0.98, 4.07, 18.39], [3.08, 3.73, 19.06], [2.74, 0.0, 19.06], [0.55, 2.1, 19.06], [0.89, 5.83, 19.06], [0.64, 0.35, 19.72], [2.79, 5.52, 19.96], [4.56, 2.76, 20.05], [1.82, 2.76, 20.62], [5.53, 5.52, 20.71], [3.37, 0.35, 20.95], [0.0, 0.0, 21.61], [0.35, 3.73, 21.61], [3.63, 5.83, 21.61], [3.28, 2.1, 21.61], [3.72, 4.07, 22.28], [5.17, 1.8, 22.54], [2.16, 6.48, 22.57], [4.91, 6.48, 23.18], [2.44, 1.82, 23.28], [1.0, 4.04, 23.6], [3.1, 3.79, 24.09], [2.73, 0.03, 24.11], [0.52, 2.13, 24.2], [0.89, 5.85, 24.2], [0.69, 0.35, 24.79], [2.83, 5.58, 24.97], [4.44, 2.63, 25.13], [1.63, 2.56, 26.03], [5.59, 5.62, 25.85], [3.58, 0.36, 26.29], [0.75, 7.37, 26.6], [1.23, 4.9, 28.28], [3.57, 5.96, 26.65], [3.27, 2.28, 26.76], [3.75, 4.14, 27.18], [2.08, 6.43, 27.56], [3.26, 1.83, 28.55], [2.09, 2.28, 48.73], [4.97, 2.32, 48.0], [1.65, 7.4, 47.71], [1.35, 5.7, 46.8], [1.13, 1.85, 47.17], [1.31, 3.77, 46.65], [2.83, 1.32, 46.27], [5.0, 6.14, 46.32], [5.6, 1.36, 45.52], [2.45, 6.19, 45.31], [3.93, 3.82, 45.37], [3.86, 1.86, 44.69], [4.17, 5.61, 44.61], [4.42, 7.41, 43.9], [5.91, 5.06, 43.94], [2.13, 2.45, 43.81], [3.26, 5.05, 43.0], [4.9, 2.43, 43.05], [0.94, 0.06, 42.96], [1.46, 5.6, 42.25], [1.12, 1.87, 42.24], [1.32, 3.68, 41.51], [2.82, 1.3, 41.47], [5.19, 6.18, 41.42], [5.59, 1.3, 40.66], [2.5, 6.17, 40.63], [4.02, 3.79, 40.58], [3.85, 1.87, 39.85], [4.2, 5.6, 39.85], [4.4, 7.41, 39.11], [5.9, 5.03, 39.07], [2.11, 2.45, 39.02], [3.21, 5.02, 38.27], [4.88, 2.44, 38.23], [0.94, 0.06, 38.18], [1.46, 5.6, 37.45], [1.12, 1.87, 37.45], [1.32, 3.68, 36.71], [2.82, 1.3, 36.67], [5.19, 6.18, 36.63], [5.59, 1.3, 35.87], [2.5, 6.17, 35.83], [4.02, 3.79, 35.78], [3.85, 1.87, 35.05], [4.2, 5.6, 35.05], [4.36, 7.4, 34.31], [5.86, 5.09, 34.15], [2.11, 2.35, 34.17], [3.17, 5.02, 33.52], [4.9, 2.37, 33.45], [0.87, 0.03, 33.24], [1.54, 5.61, 32.52], [1.09, 1.86, 32.59], [1.3, 3.67, 31.92], [2.75, 1.34, 31.73], [5.7, 6.01, 31.08], [5.54, 1.39, 30.98], [2.92, 6.27, 31.15], [3.99, 3.71, 31.49], [3.83, 2.11, 30.25], [4.18, 5.14, 30.2], [4.56, 6.39, 28.74], [5.42, 3.93, 29.32], [2.59, 4.31, 29.5]], "largest_force_eV_per_A": 0.027}, "notes_on_the_results": {"warnings": ["LiNbO₃'s bare levels, and so the dipole, are those of its partly filled plane, and may be far from a real surface's. So may the line-up, where the crystals hardly bond.", "Alone, the slab of ZnPtF₆ has states deep in its gap, as a face that isn't fully reconstructed does. Its bare levels, the dipole and the work may therefore be far from a real surface's, and so may the line-up where the crystals hardly bond.", "The joined cell has rearranged, moving an atom of Li in LiNbO₃ by 2.1 Å and an atom of F in ZnPtF₆ by 1.3 Å, and another search could end elsewhere.", "The crystals have begun to react or mix, and the values include that. These atoms have lost at least half of their shortest bonds to their own crystal, and are bonded to the other: 1 Li of LiNbO₃ (from O to F) and 1 F of ZnPtF₆ (from Zn to Nb)."]}, "run_times": ["structure search with the learned potential PET-MAD and D3 (144 atoms): 821 s on 16 vCPUs (AMD EPYC).", "r²SCAN+rVV10 potentials and edges of a bulk crystal in our DFT code, 2 runs (8 to 10 atoms): 6 to 7 s each on 16 vCPUs (AMD EPYC).", "HSE06 band edges of a bulk crystal in our DFT code, 2 runs (8 to 10 atoms): 9 to 16 s each on 16 vCPUs (AMD EPYC, Intel Xeon).", "r²SCAN+rVV10 relaxation of a slab in our DFT code, 5 runs (64 to 144 atoms): 39 to 762 s each on 16 vCPUs (AMD EPYC, Intel Xeon).", "r²SCAN+rVV10 single point of a slab in our DFT code, 5 runs (64 to 144 atoms): 34 to 165 s each on 16 vCPUs (AMD EPYC, Intel Xeon)."]}